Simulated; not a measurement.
{"formula": "Y2H2S", "space_group": "P-3m1", "property": "Bader charges", "method": {"name": "r²SCAN, with Bader's analysis of the density", "program": "our DFT code", "known_error": "In our tests on over 100 crystals, our DFT code's and VASP's mean charges of an element differed by 0.01 e in the median, and by about 0.3 e at most, in perchlorates, where our DFT code's match a calculation with all the electrons."}, "notes": ["A Bader charge is not an oxidation state: in a salt it's usually smaller, and in an alloy it also counts how the atoms share the space.", "Our own script averages the atoms' charges, and gives any maximum of the density on a bond between two like atoms of a non-metal or metalloid to those atoms.", "Electrons between the atoms, as in an electride, count as an atom's unless the density has a maximum there."], "values": {"mean_charges_e": {"Y": 1.7, "H": -0.91, "S": -1.56}, "mean_basin_volumes_Å3": {"Y": 15.9, "H": 9.9, "S": 25.7}}, "structure": {"cell": {"a": 3.779, "c": 6.258}, "sites": [["Y", "2d", "1/3", "2/3", 0.2749], ["H", "2d", "1/3", "2/3", 0.628], ["S", "1a", 0, 0, 0]], "relaxed_in": "r²SCAN", "starting_structure": "a guess, made by putting other elements into another crystal's structure, and relaxing or resizing it with learned potentials"}, "ground_state": {"method": "r²SCAN", "program": "our DFT code", "energy_above_hull_meV_per_atom": 0, "magnetic_order": "none"}, "run_times": {"this_property": ["Our DFT code, r²SCAN single point with Bader charges (5 atoms, 1,352 k-points): 7 s on 4 vCPUs (Intel Xeon)."]}}